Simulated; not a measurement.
{"film": "amorphous In–Ga–Zn oxide (In:Ga:Zn = 3:2:1)", "defect": "an added N₂ molecule", "series": "N₂ molecules in amorphous In–Ga–Zn oxide (In:Ga:Zn = 3:2:1), from site to site", "method": "Plane-wave PAW DFT in our DFT code, at the one k-point (¼, ¼, ¼) and at the film's own fixed lattice. r²SCAN found the structures, with the middle of a smooth cutoff at 330 eV in the searches and then at 540 eV. HSE06, DD-PBE0 and HISS are single points at those structures, at 510 eV. DD-PBE0 has 1/ε∞ = 0.267 of exact exchange, by the film's calculated ε∞, and HISS is a double range-separated hybrid. An even number of electrons was relaxed without spin, and then tested for a lower magnetic state in r²SCAN, but not in the hybrids. \"HSE06, relaxed\" is no single point, but has each structure converged again in HSE06. At each charge DFT relaxed starting structures about the site. Where a first round of those gave a form of the wanted sort, with an even number of electrons, a learned potential proposed more. The lowest form of that sort was taken, which needn't be the lowest in the cell. Where hops were searched, it then settled, step by step, into any lower minimum that it reaches with its charge kept, either over less than 0.2 eV or, if that minimum is no hop away, by a way no higher than its lowest hop. The film wasn't annealed about it. Only whole, neutral N₂ was searched. The first starts lay within about 3.5 Å of the chosen O, and were followed wherever they relaxed to. No dispersion correction was added, which would lower a molecule's energy in the film. Its turning and rattling are treated as harmonic vibrations, which is crude in a wide void. A formation energy counts from the free molecule at rest. The edges are from a 2×2×2 mesh through Γ. Electrons that spread over more than a quarter of the atoms are the band's, and give no value. Atoms' charges and spins, lengths and harmonic wavenumbers are r²SCAN's, the last with all but the defect's own atoms held. A free energy adds the ideal gases, those atoms' modes and an O₂'s spin states, less the chosen O's three modes for each O of the film that those atoms include or replace, and no other change in the film's vibrations or edges. To see whether the glass itself had relaxed, each of r²SCAN's forms was undone and relaxed, which can miss a gain. A form one hop away wasn't, and may include one. It's the end of a hop that was recorded, and others may end lower. In, Ga and Zn count as bonded to O, F or N within 2.65, 2.35 and 2.5 Å, and to Cl within 0.35 more. Two anions are bonded within 2.1 Å, or 2.3 with Cl. A metal's count of O leaves out an added O₂. Its bond to O is broken or made if it passes that length by 0.15 Å on both sides. Coordinates are in Å from the middle of the defect's anions, or from the O that has most of a lone hole, as are a form's distances to the chosen site and to other forms. The film's change leaves out any atom that is added or taken out, with its bonds.", "film's_making": "The film is modelled by 8 cubic, periodic and stoichiometric cells of 174 atoms, with no surface and no hydrogen of their own. A learned potential cooled each from a melt, at 10 K/ps from 1,900 to 700 K, at no pressure. r²SCAN relaxed the cells to zero pressure, though a cube keeps a shear stress of about 1 GPa, and aged them: it put a vacancy (neutral, and +2) or a proton at each O, or a hydride beside each metal atom, relaxed, undid that and relaxed again, and kept any form that was over 0.04 eV lower with no O–O or metal–metal bond. A wider search can still find lower ones. A sputtered or ALD film isn't made so, and its structure may differ.", "known_errors": "At 30 sites of ten such defects in three compositions, r²SCAN's search was repeated with up to twice the starts and other random shakes. Of their 55 forms, 51 kept their energy within 0.05 eV. The other four differed by 0.3 to 0.5 eV (20 to 35% of r²SCAN's mean gap), two each way, so a search can miss a lower form. In cells four times as large, relaxed again in r²SCAN at the lower cutoff and with no new search, 55 formation energies moved by 0.13 eV, and 39 levels by 0.12 (root mean squares; both about 9% of that gap). Those of charged added O, of two holes and of two trapped electrons moved by up to 0.5. At the same structures, 16 r²SCAN levels differed in VASP by 0.04 eV, and 47 formation energies by 0.08 (root mean squares; 3 and 6% of that gap).", "lab_check": "No energy or level of this defect in an amorphous film was compared with a measurement, so those and their trends with composition are unchecked.", "cell": {"atoms": "In36 Ga24 Zn12 O102", "side_Å": 13.09, "film's_density_g/cm³": 6.15}, "site": "cell 6, site 107, an O that was chosen beside its cell's widest void", "cell's_gap_eV": {"r²SCAN": 1.32, "HSE06": 2.42, "DD-PBE0": 3.28, "HISS": 3.38, "HSE06, relaxed": 2.48}, "charges": [{"charge": "0", "starting_structures": "27", "it_is": "an N₂ molecule", "bonds": ["N–N at 1.098 Å"], "its_anions": [{"atom": "N", "its_metals_(and_how_many_O_each_has)": "none", "Bader_charge_e": -0.04}, {"atom": "N", "its_metals_(and_how_many_O_each_has)": "none", "Bader_charge_e": -0.09}], "from_the_chosen_site_Å": 2.4, "film's_change": {"furthest_move": "O by 0.51 Å", "move_over_0.5_Å": "1 O", "bonds_broken": "1 In–O and 1 Zn–O", "bonds_made": "2 In–O"}, "atoms_within_3.5_Å_xyz": "N -0.45 0.30 -0.06; N 0.45 -0.30 0.06; O -0.71 -2.56 -0.41; Ga -0.55 -2.24 1.46; O 0.17 2.73 -0.58; O -1.91 -0.92 1.83; O 2.05 0.34 -1.92; O 2.64 0.98 0.86; O -1.04 -0.39 -2.81; In 0.62 1.72 -2.43; O 0.55 -1.29 2.70; Ga -1.74 -1.77 -1.75; In 1.33 2.67 1.16; In -1.11 0.60 3.02; In 3.13 -0.81 -0.57; Ga -1.60 2.88 0.04; O -2.02 2.11 1.60; O -3.17 -0.90 -0.97; O 0.80 1.59 2.96; In 2.26 -0.08 2.61", "its_own_atoms'_wavenumbers_cm⁻¹": [2342, 323, 279, 228, 181, 128], "formation_energy_eV": {"r²SCAN": 1.25, "HSE06": 1.63, "DD-PBE0": 1.6, "HISS": 1.5, "HSE06, relaxed": 1.64}, "to_add_for_a_free_energy_eV": {"against": "1 bar of N₂", "100 °C": 0.62}}], "note_on_the_runs": "A run of rough relaxations has up to four, with the time of all and the steps of the longest.", "run_times": ["rough r²SCAN relaxations of a search, in our DFT code, 8 runs (174 to 176 atoms): 76 to 1,080 s each on 4 vCPUs (AMD EPYC).", "relaxations with a learned potential, and not DFT (176 atoms): 9 s on one shared H100.", "r²SCAN relaxation and single point, in our DFT code, 3 runs (174 to 176 atoms): 192 to 269 s each on 8 vCPUs (AMD EPYC).", "single points in HSE06, DD-PBE0, HISS, with the search for lower states, in our DFT code (176 atoms): 855 s on 16 vCPUs (AMD EPYC).", "HSE06 relaxation and single point, in our DFT code (176 atoms): 516 s on 16 vCPUs (AMD EPYC).", "r²SCAN force constants by finite differences, in our DFT code, 2 runs (174 to 176 atoms): 257 to 520 s each on 8 vCPUs (AMD EPYC).", "the molecule N₂ in each method, with its modes, in our DFT code (2 atoms): 489 s on 8 vCPUs (Intel Xeon).", "rough r²SCAN relaxations of a search, in our DFT code (174 atoms): 59 s on 8 vCPUs (AMD EPYC).", "single points in HSE06, DD-PBE0, HISS, with the search for lower states, in our DFT code (174 atoms): 38 s on one H200.", "HSE06 relaxation and single point, in our DFT code (174 atoms): 22 s on one H200.", "single points in r²SCAN, HSE06, DD-PBE0, HISS, with the search for lower states, in our DFT code (174 atoms): 124 s on one H200.", "single points in HSE06, with the search for lower states, in our DFT code (174 atoms): 36 s on one H200."]}